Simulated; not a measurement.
{"formula": "La2TeS2", "space_group": "P-3m1", "property": "lattice thermal conductivity", "of": {"temperature_K": 300}, "method": {"name": "the phonons' Boltzmann equation with three-phonon, four-phonon and isotope scattering, and wave-like tunnelling between branches, on forces from r²SCAN+rVV10", "program": "The DFT code, phono3py 4.13 and FourPhonon 1.3, with our own scripts for the force constants", "known_error": "In our test of r²SCAN near 300 K on 44 crystals that are bonded in three dimensions, it lay typically 13% above single crystals' measured values and 50% above polycrystals', and one in ten was off by a factor of 2."}, "notes": ["The crystal is taken as perfectly ordered, and any mixing of its elements on one kind of site, as in a solid solution, would usually lower the conductivity, and greatly if their masses differ widely.", "The conductivity is a mean over directions, for the perfect lattice as it is at 0 K, whether or not that survives to this temperature.", "The force constants were fitted to the forces in 114 randomly displaced supercells, with Born charges found by perturbation theory with r²SCAN.", "The strongest bonds set the cubic forces' share, which says little of a loosely held atom.", "The carriers' medians are weighted by the heat that each mode carries, and that of the free path needn't be the product of the other two. These medians follow whichever modes still carry the heat, so more scattering can raise them.", "Branches are counted from the lowest at each wavevector.", "The phonons' mesh has 2,601 wavevectors, and a listed mode's share of the heat is that of all its equivalent wavevectors together. The modes nearest Γ also stand for the longer waves that the mesh misses, so their shares, and those of the lowest frequencies, depend on the mesh.", "Tunnelling between branches is in the conductivity, and is left out of the shares of the heat and of the medians.", "The grains' walls are taken to scatter every phonon. The values by axis within one grain include tunnelling.", "Wavevectors q are in the reciprocal axes of the conventional cell.", "The values leave out spin–orbit coupling.", "The remaining notes are on the crystal's structure and ground state.", "The gap in r²SCAN+rVV10 is typically 20 to 30% too narrow, by our tests."], "values": {"conductivity_W_per_m_K": 4.9, "conductivity_by_axis_W_per_m_K": {"a": 4.6, "b": 4.6, "c": 5.4}, "isotopically_pure_conductivity_W_per_m_K": 5.0, "conductivity_in_100_nm_grains_W_per_m_K": 3.2, "conductivity_by_axis_within_one_100_nm_grain_W_per_m_K": {"a": 3.1, "b": 3.1, "c": 3.5}, "frequency_below_which_heat_is_carried_in_100_nm_grains_cm-1": {"50%": 61, "90%": 106}, "percent_of_heat_by_the_lowest_three_branches_in_100_nm_grains": 69, "lattice_thermal_diffusivity_mm2_per_s": 3.8, "isochoric_heat_capacity_MJ_per_m3_K": 1.3, "heat_carriers": {"median_free_path_nm": 35, "median_speed_km_per_s": 2.0, "median_lifetime_ps": 16, "percent_of_heat_capacity_that_carries_half_the_heat": 2.6}, "frequency_below_which_heat_is_carried_cm-1": {"50%": 51, "90%": 93}, "percent_of_heat_by_frequency_cm-1": {"0 to 20": 14, "20 to 40": 22, "40 to 60": 25, "60 to 80": 21, "80 to 100": 9, "100 to 120": 3, "120 to 140": 1, "over 140": 4}, "percent_of_heat_by_branch": {"1": 26, "2": 27, "3": 25, "4": 6, "5": 6, "6": 2, "7 to 15": 8}, "modes_that_carry_the_most_heat": [{"branch": 3, "at": "q = (1/17, 0, 0)", "equivalent_wavevectors": 6, "frequency_cm-1": 20, "speed_km_per_s": 4.1, "lifetime_ps": 94, "percent_of_heat": 3.8}, {"branch": 2, "at": "q = (0, 1/17, 1/9)", "equivalent_wavevectors": 6, "frequency_cm-1": 16, "speed_km_per_s": 2.4, "lifetime_ps": 190, "percent_of_heat": 2.3}, {"branch": 1, "at": "q = (0, 1/17, 1/9)", "equivalent_wavevectors": 6, "frequency_cm-1": 14, "speed_km_per_s": 2.0, "lifetime_ps": 210, "percent_of_heat": 1.9}, {"branch": 3, "at": "q = (1/17, 0, 1/9)", "equivalent_wavevectors": 6, "frequency_cm-1": 30, "speed_km_per_s": 4.3, "lifetime_ps": 43, "percent_of_heat": 1.7}, {"branch": 3, "at": "q = (0, 0, 1/9)", "equivalent_wavevectors": 2, "frequency_cm-1": 19, "speed_km_per_s": 3.9, "lifetime_ps": 120, "percent_of_heat": 1.5}, {"branch": 1, "at": "q = (0, 2/17, 1/9)", "equivalent_wavevectors": 6, "frequency_cm-1": 23, "speed_km_per_s": 2.0, "lifetime_ps": 220, "percent_of_heat": 1.5}, {"branch": 1, "at": "q = (1/17, 0, 1/9)", "equivalent_wavevectors": 6, "frequency_cm-1": 14, "speed_km_per_s": 2.0, "lifetime_ps": 130, "percent_of_heat": 1.1}, {"branch": 2, "at": "q = (0, 2/17, 1/9)", "equivalent_wavevectors": 6, "frequency_cm-1": 25, "speed_km_per_s": 2.5, "lifetime_ps": 110, "percent_of_heat": 1.1}], "heat_capacity_weighted_anharmonic_linewidth_percent_of_frequency": 1.3, "cubic_forces_at_classical_thermal_displacements_percent_of_harmonic": 19, "four_phonon_percent_of_heat_carrying_phonons_scattering": 9, "tunnelling_percent_of_conductivity": 1}, "structure": {"cell": {"a": 4.72, "c": 7.802}, "sites": [["La", "2d", "1/3", "2/3", 0.2658], ["Te", "1a", 0, 0, 0], ["S", "2d", "1/3", "2/3", 0.6365]], "relaxed_in": "r²SCAN+rVV10", "starting_structure": "a guess, made by putting other elements into another crystal's structure, and relaxing or resizing it with learned potentials"}, "ground_state": {"method": "r²SCAN+rVV10", "program": "dft", "energy_above_hull_meV_per_atom": 0, "magnetic_order": "none"}, "notes_on_the_results": {"notes": ["The conductivity would be 12% higher without four-phonon scattering, and 2% lower in the relaxation-time approximation.", "Our own correction for the longest sound waves, which phono3py's mesh samples poorly, gives 7% of the conductivity.", "By the fitted force constants, the lowest optical mode at Γ is 78 cm⁻¹, moving the atoms mostly perpendicular to c, with 92% of its kinetic energy on La; and the lowest mode of the waves that double the cell, at A, is 51 cm⁻¹, moving the atoms mostly perpendicular to c, with 83% of its kinetic energy on La and 17% on S. A mode can be low because its atoms are heavy, so these shares needn't show which atom is held most loosely.", "A separate calculation of its harmonic spectrum, by frozen waves, found no imaginary mode at its own wavevectors."]}, "run_times": {"this_property": ["Drawing of randomly displaced supercells: 1 s on 4 vCPUs (AMD EPYC).", "r²SCAN+rVV10 single point, 64 runs: from 8 s (30 atoms, 2×2×2 k-mesh) to 23 s (30 atoms, 18 k-points) on 16 vCPUs (AMD EPYC), summing to 13 min.", "r²SCAN+rVV10 single point, 54 runs: from 14 s (20 atoms, 2×2×2 k-mesh) to 30 s (25 atoms, 8 k-points) on 4 vCPUs (AMD EPYC), summing to 19 min.", "r²SCAN DFPT permittivity and Born charges with their ground state (5 atoms, 144 k-points, further k-points of its own for the field's response): 34 s on 4 vCPUs (AMD EPYC).", "phono3py and FourPhonon, phonon Boltzmann transport with three-phonon scattering and randomly sampled four-phonon processes, after a fit of force constants to given forces (5 atoms, 2,601 three-phonon q-points): 2.8 min on 16 vCPUs (Intel Xeon).", "Together these used 5.6 vCPU-hours."]}}